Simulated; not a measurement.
{"series": "Ordered monolayers: R = phenyl; bare NiAl(110); 4.33 molecules per nm²", "what_changes": "the head", "about": "These values are gathered from the members' own records, and the series may have further members that aren't given here. A pair of members is compared in the methods that have both. The methods disagree on it if two put it in opposite orders, each by more than any stated margin, and it's otherwise too close to tell if one is within that margin. Signs are counted likewise. A percentage is null where the mean size is within the margin. Agreement between methods doesn't show that they're right.", "quantities": [{"quantity": "the energy of the equation, per molecule, in eV"}, {"quantity": "the change of work function, in eV", "members": [{"member": "R–COOH → RCOO* + ½ H₂", "rev-vdW-DF2": -1.96, "optB88-vdW": -1.92, "BEEF-vdW": -1.9}, {"member": "R–C≡CH → RCC* + ½ H₂", "rev-vdW-DF2": -1.6, "r²SCAN+rVV10": -1.74, "optB88-vdW": -1.55, "BEEF-vdW": -1.52}, {"member": "R–NH₂ → RNH₂*", "rev-vdW-DF2": -2.14, "r²SCAN+rVV10": -2.26}, {"member": "R–OH → RO* + ½ H₂", "rev-vdW-DF2": -1.35, "r²SCAN+rVV10": -1.45, "optB88-vdW": -1.35, "BEEF-vdW": -1.27}, {"member": "R–PO(OH)₂ → RPO₃* + H₂"}, {"member": "R–PO(OH)₂ → RPO₃H* + ½ H₂", "rev-vdW-DF2": -2.0, "r²SCAN+rVV10": -2.13, "optB88-vdW": -2.0, "BEEF-vdW": -1.94}, {"member": "R–SH → RS* + ½ H₂", "rev-vdW-DF2": -1.55, "r²SCAN+rVV10": -1.71, "optB88-vdW": -1.52, "BEEF-vdW": -1.46}, {"member": "R–SO₃H → RSO₃* + ½ H₂", "rev-vdW-DF2": -2.69, "r²SCAN+rVV10": -2.87, "optB88-vdW": -2.67, "BEEF-vdW": -2.59}]}]}